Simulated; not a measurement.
{"series": "Pairs of Sr on a site of Zr with a defect on a site of Zr in monoclinic ZrO2, at the charge -3", "what_changes": "the partner", "about": "These values are gathered from the members' own records, and the series may have further members that aren't given here. A pair of members is compared in the methods that have both. The methods disagree on it if two put it in opposite orders, each by more than any stated margin, and it's otherwise too close to tell if one is within that margin. Signs are counted likewise. A percentage is null where the mean size is within the margin. Agreement between methods doesn't show that they're right.", "quantities": [{"quantity": "the relaxation volume with the Fermi level tied to the valence band's edge, in Å³", "methods_and_checks": ["Plane-wave PAW DFT, from supercells' stresses, with each method on its own lattice. Against measurements, and as a share of their mean size, HSE06 missed the volumes of 12 dopants in Si, Ge, GaAs and diamond by 20% on average, the pressure shifts of 16 levels in Si, Ge, GaAs and InP by 19%, and the traceless dipoles of 6 defects in Si and diamond by 26%, with every clear sign right. Most of those levels' shifts are largely the band's own. No other host was checked, and so no oxide or nitride."], "members": [{"member": "Al on a site of Zr", "HSE06": 8.7, "DD-r²SCAN": 12.2, "r²SCAN": 12.1}, {"member": "Nb on a site of Zr", "note": "In the search this pair lay above its separated parts at every Fermi level, so it isn't bound, and would last only while they can't move.", "HSE06": 14.5, "DD-r²SCAN": 17.8, "r²SCAN": 17.1}, {"member": "Ti on a site of Zr", "note": "In the search this pair lay above its separated parts at every Fermi level, so it isn't bound, and would last only while they can't move.", "HSE06": 13.0, "DD-r²SCAN": 15.9, "r²SCAN": 15.5}], "agreement": {"margin": 0.7, "all methods": {"on_each_member's_sign": {"agree": 3, "disagree": 0}, "on_each_pair's_order": {"agree": 3, "disagree": 0}}, "DD-r²SCAN against HSE06": {"on_each_member's_sign": {"agree": 3, "disagree": 0}, "on_each_pair's_order": {"agree": 3, "disagree": 0}, "mean_difference": 3.23, "mean_absolute_difference_as_percent_of_the_mean_size": 26.8, "mean_absolute_difference_in_changes_between_members_as_percent_of_their_mean_size": 10.3}, "r²SCAN against HSE06": {"on_each_member's_sign": {"agree": 3, "disagree": 0}, "on_each_pair's_order": {"agree": 3, "disagree": 0}, "mean_difference": 2.83, "mean_absolute_difference_as_percent_of_the_mean_size": 23.5, "mean_absolute_difference_in_changes_between_members_as_percent_of_their_mean_size": 15.5}}}]}